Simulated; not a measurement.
{"formula": "Na4Ca2TiP4", "space_group": "Cc", "property": "orbital make-up of the electronic states", "method": {"name": "r²SCAN, with Löwdin's projections of the states", "program": "our DFT code", "known_error": "In our tests on 61 crystals, our DFT code and VASP agreed within 0.05 eV on a centre and 1 point on a share nine times in ten, but another choice of orbitals often changes a share by 10 to 60% of itself, and typically moves a centre by 0.1 eV, or by 0.3 for an early metal's d and 0.7 for a metal's p."}, "notes": ["Our DFT code projects the states on free atoms' orbitals, made orthogonal by Löwdin's method, and our own script averages over energy, so counts and shares are approximate.", "A shell's centre is the mean energy of the middle 80% of its filled states, over all its element's atoms, and its marks are the means around their 10% and 90% points. Its count includes its share of the bonds, so a formally empty shell has one too.", "Energies are from the valence-band top, and states are counted down to −17 eV. A shell may have gaps between its marks, so its centre is a mean and needn't be a level. Weight in a distant band can pull a mark far out, and the centre too.", "The shares of the highest filled and the lowest empty state are means over any states that are degenerate with them. Those within 0.3 eV can differ, since a flatter band nearby can outweigh that state.", "The rest of the states lies in shells that aren't named, such as most elements' outer s, or in no orbital, as between the atoms. Most metals' empty p shells aren't projected on, so their neighbours' counts and shares take in part of that weight.", "The empty d shell of Ca is projected on for the shares, and not for the counts.", "The d shell of Ca is wide enough to take in part of the neighbours' states, so its weight in the filled states can be too high.", "The remaining notes are on the crystal's structure and ground state.", "The gap in r²SCAN is typically 20 to 30% too narrow, by our tests."], "structure": {"cell": {"a": 9.185, "b": 15.921, "c": 7.131, "beta": 91.99}, "sites": [["Na", "4a", 0, 0.0705, 0], ["Na", "4a", 0.0916, 0.2324, 0.6922], ["Na", "4a", 0.0933, 0.4271, 0.5472], ["Na", "4a", 0.3002, 0.3595, 0.0231], ["Ca", "4a", 0.291, 0.0277, 0.6908], ["Ca", "4a", 0.4996, 0.2354, 0.6995], ["Ti", "4a", 0.2988, 0.1667, 0.3041], ["P", "4a", 0.0026, 0.4071, 0.933], ["P", "4a", 0.0849, 0.094, 0.3955], ["P", "4a", 0.2913, 0.306, 0.4122], ["P", "4a", 0.3009, 0.161, 0.9698]], "relaxed_in": "r²SCAN", "starting_structure": "a guess, made by putting other elements into another crystal's structure, and relaxing or resizing it with learned potentials"}, "values": {"filled_shells": {"Ti 3d": {"electrons_per_atom": 2.8, "centre_eV": -1.42, "lower_mark_eV": null, "upper_mark_eV": -0.8}, "P 3p": {"electrons_per_atom": 4.6, "centre_eV": -1.25, "lower_mark_eV": -2.3, "upper_mark_eV": -0.3}}, "shares_within_0.3_eV_of_the_valence_band_top_percent": {"P 3p": 86, "Ca 3d": 9, "Ti 3d": 2, "the rest": 4}, "shares_within_0.3_eV_of_the_conduction_band_bottom_percent": {"Ti 3d": 40, "Ca 3d": 34, "P 3p": 10, "the rest": 16}, "shares_of_the_highest_filled_state_percent": {"P 3p": 87, "Ca 3d": 7, "Ti 3d": 2, "the rest": 4}, "shares_of_the_lowest_empty_state_percent": {"Ti 3d": 37, "Ca 3d": 36, "P 3p": 8, "the rest": 18}}, "ground_state": {"method": "r²SCAN", "program": "our DFT code", "energy_above_hull_meV_per_atom": 0, "magnetic_order": "none"}, "notes_on_the_results": {"notes": ["Part of Ti 3d lies far down, among the s bands, which pull its lower mark down to −4.5 eV, so that isn't given as a value."]}, "run_times": {"this_property": ["Our DFT code, r²SCAN single point with density of states, 2 runs (22 atoms, 4×4×4 k-mesh, 392-point k-mesh for the density of states): 2.7 to 3.5 min each on 16 vCPUs (Intel Xeon).", "Of these, the runs added for the analysis of the shells (methods run: r²SCAN) used 56 vCPU-minutes.", "Of these, the runs added for the analysis of the band edges (methods run: r²SCAN) used 43 vCPU-minutes.", "A calculation may also rest on runs that weren't added for it."]}}